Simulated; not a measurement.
{"series": "Local modes of Si_Ga–v_Ga(-2) across hosts", "what_changes": "the host", "about": "These values are gathered from the members' own records, and the series may have further members that aren't given here. A pair of members is compared in the methods that have both. The methods disagree on it if two put it in opposite orders, each by more than any stated margin, and it's otherwise too close to tell if one is within that margin. Signs are counted likewise. A percentage is null where the mean size is within the margin. Agreement between methods doesn't show that they're right.", "quantities": [{"quantity": "the harmonic wavenumber of the highest local vibrational mode of the defect's light atoms and their neighbours, in cm⁻¹", "methods_and_checks": ["Plane-wave PAW DFT in VASP, by finite displacements, in cells of 64 to 224 sites. Each method relaxes the defect itself, on one fixed lattice. A mode counts as local only outside the host's phonon bands, so a defect with none may still vibrate faster than one whose mode lies in a gap between them. Another method's value is for the mode that is highest in r²SCAN, though it may not be that method's own highest. It's r²SCAN's value times their ratio, which may be from a smaller cell or fewer k-points. A small v is a vacancy. For modes of heavier atoms, r²SCAN passed a check against 45 measured lines in semiconductors, with none in an oxide. It found no mode for one. Its harmonic values of the rest were 2.0% off on average and 9% at worst, and its changes between defects in one host were 8% off, with the right sign in 269 of the 270 that were over 3%. HSE06 was about 2% off, and PBEsol and RPBE 3 to 4% too low."], "members": [{"member": "crystalline InGaZnO₄, with Ga and Zn ordered in rows", "note": "In r²SCAN it lies 40% above the host's phonon bands. The light atom with the largest share is Si (42%), which is nearest to O at 1.61 Å and O at 1.65 Å.", "r²SCAN": 976.0, "HSE06": 986.0, "PBEsol": 943.0, "RPBE": 953.0}, {"member": "wurtzite GaN", "note": "In r²SCAN it lies 27% above the host's phonon bands. The light atom with the largest share is Si (24%), which is nearest to N at 1.69 Å and N at 1.79 Å.", "r²SCAN": 946.0, "HSE06": 953.0, "PBEsol": 925.0, "RPBE": 933.0}, {"member": "zinc-blende GaAs", "note": "In r²SCAN it lies 35% above the host's phonon bands. The light atom with the largest share is Si (82%), which is nearest to As at 2.36 Å and As at 2.40 Å.", "r²SCAN": 386.0, "HSE06": 395.0, "PBEsol": 377.0, "RPBE": 386.0}, {"member": "zinc-blende GaP", "note": "In r²SCAN it lies 20% above the host's phonon bands. The light atom with the largest share is Si (59%), which is nearest to P at 2.23 Å and P at 2.30 Å.", "r²SCAN": 475.0, "HSE06": 486.0, "PBEsol": 462.0, "RPBE": 473.0}, {"member": "β-Ga₂O₃", "note": "In r²SCAN no such mode was found."}], "agreement": {"margin": 10.0, "all methods": {"on_each_member's_sign": {"agree": 4, "disagree": 0}, "on_each_pair's_order": {"agree": 6, "disagree": 0}}, "HSE06 against r²SCAN": {"on_each_member's_sign": {"agree": 4, "disagree": 0}, "on_each_pair's_order": {"agree": 6, "disagree": 0}, "mean_difference": 9.25, "mean_absolute_difference_as_percent_of_the_mean_size": 1.3, "mean_absolute_difference_in_changes_between_members_as_percent_of_their_mean_size": 0.6}, "PBEsol against r²SCAN": {"on_each_member's_sign": {"agree": 4, "disagree": 0}, "on_each_pair's_order": {"agree": 6, "disagree": 0}, "mean_difference": -19.0, "mean_absolute_difference_as_percent_of_the_mean_size": 2.7, "mean_absolute_difference_in_changes_between_members_as_percent_of_their_mean_size": 3.6}, "RPBE against r²SCAN": {"on_each_member's_sign": {"agree": 4, "disagree": 0}, "on_each_pair's_order": {"agree": 6, "disagree": 0}, "mean_difference": -9.5, "mean_absolute_difference_as_percent_of_the_mean_size": 1.4, "mean_absolute_difference_in_changes_between_members_as_percent_of_their_mean_size": 3.6}}}]}